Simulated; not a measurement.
{"material": "P6₃/mmc Ti₃Al(0001) on Pmc2₁ ScAlN₂(100) [wurtzite (11-20)]", "family": "metals on semiconductors and insulators", "design": {"substrate": "ScAlN2", "film": "Ti3Al", "fit": 1}, "method": "One abrupt interface between two stoichiometric slabs in vacuum, at 0 K, with the film strained to the substrate. Indices are on the axes of each space group's standard setting. Each crystal was relaxed beforehand in r²SCAN+rVV10 in VASP. The learned potential PET-MAD ranked its faces and endings, and with D3 chose the arrangement, and but for magnetic metals and some other magnets set the film's thinning and inner displacements and each slab's far face, which DFT holds as they are. r²SCAN+rVV10 in our DFT code (PAW, 480 eV, dipole correction) relaxed up to 6 Å on each side of the interface, and the same atoms of each slab alone, for up to three pairs of endings. The values are those of the pair with the highest work of separation less the cost of its two cuts, which is the potential's less what the bare slabs gain in DFT. Band edges are those of the unstrained bulk crystals in HSE06, plus any spin–orbit shift from r²SCAN in VASP, lined up by the atoms' potentials in each slab's middle, and followed to the interface along any field there.", "check_against_measurements": {"summary": "The barriers were compared with published measurements on 249 pairs, whatever face was measured and with a pair's two barriers related by its measured gap, and were 0.45 eV off for electrons and 0.53 for holes (root mean square), with the largest misses on wide gaps. Their differences between two substrates under one metal beat predicting none, though for electrons only narrowly without the gaps of over 5 eV, but those between two metals on one substrate didn't: they were 0.44 eV off against 0.38, though 70% of those measured at 0.2 eV or more had the right sign. The works were compared with those of 62 pairs, mostly from liquid drops on ceramics or glass and then raised by 28% (the median by which the solid metals' calculated surface energies exceed their liquids' measured surface tensions), and were 0.76 J/m² too high on average, most of all on nitrides, SiC and diamond, and their differences were worse than predicting none (1.04 against 0.54 J/m²). The dipole is unchecked. Where two metals' barriers were calculated to differ by 0.65 eV or more, the measured difference was typically a third of that, so a ranking of metals is the calculation's, and may not hold in real contacts. The 25 electron barriers that were calculated at 0.6 eV or less, with 1.5 eV or more for holes, were 0.5 eV too low on average. About a fifth of the library was added after this comparison: most of its magnets, ordered alloys and semimetals, every crystal of over 24 atoms, and those with Pr, Nd or a noble gas. Eleven electron barriers with those metals, seven of them Cr's, were then 0.77 eV off, or 0.43 without Cr on BN, which was 2.2 eV too low. Three more were stopped unfinished.", "properties": {"electron barrier": {"bar": "missed, with an error in a change of substrate of 0.63 eV, against a bar of 0.40 and 1.31 for predicting no change", "least_change_taken_as_resolved": "0.65 eV"}, "hole barrier": {"bar": "missed, with an error in a change of substrate of 0.80 eV, against a bar of 0.40 and 1.71 for predicting no change", "least_change_taken_as_resolved": "0.8 eV"}}, "failed": {"a barrier's change between two metals on one substrate": "an error of 0.44 eV, against a bar of 0.40 and 0.38 for predicting no change", "work of separation": "an error in a change of 1.04 J/m², against a bar of 0.45 and 0.54 for predicting no change"}}, "known_limit": "Against measurements of liquid metals on crystals with a gap, this method's works of separation did worse than predicting no change. They are those of ideal, clean faces, and can be many times the measured ones, above all on diamond, SiC and nitrides.", "warnings": ["Under this face, ScAlN₂'s ordered cell has planes with unlike shares of Sc and Al, where a random alloy's are alike. So its bare levels and the values belong to this ordering and ending, and needn't be the alloy's.", "ScAlN₂ is a small ordered cell, which stands for a crystal whose mixed atoms are usually disordered. Its gap and band edges may differ from a random one's by a few tenths of an eV.", "Nothing tests how far the two crystals would react in time, or whether this interface could be grown. Other faces, endings or oxygen contents can give very different values."], "caution": "Some of these results are doubtful; see the notes after them.", "substrate": {"formula": "ScAlN2", "space_group": "Pmc2_1", "lattice_lengths_A": [3.322, 5.916, 4.934], "face": "(100)", "cells_in_the_ending": 1, "outer_planes_before_relaxing": "Al₂N₂, Sc₂N₂ at 1.7 Å", "on_the_relaxed_bare_face": "each element's outermost atom lies at a depth of 0.0 Å for N, 0.3 Å for Al and 1.6 Å for Sc", "hse06_gap_eV": 4.21, "r2scan_rvv10_gap_without_spin_orbit_coupling_eV": 3.37, "spin_orbit_coupling_included": false, "bare_ionisation_energy_eV": 6.84, "bare_electron_affinity_eV": 2.63}, "film": {"formula": "Ti3Al", "space_group": "P6_3/mmc", "lattice_lengths_A": [5.74, 5.74, 4.624], "face": "(0001)", "cells_in_the_ending": 1, "outer_planes_before_relaxing": "Ti₃Al, Ti₃Al at 2.3 Å", "on_the_relaxed_bare_face": "each element's outermost atom lies at a depth of 0.0 Å for Al and 0.1 Å for Ti", "note": "The lattice lengths are the unstrained crystal's, and the bare levels the strained film's.", "bare_work_function_eV": 4.32}, "fit": "2 cells of Ti₃Al(0001) on 2 of ScAlN₂(100), with [11-20] along [010], in 58.4 Å² and 136 atoms; the film is strained by +3.0% and −0.8% in the plane and −0.6% along its normal", "values": {"electron_barrier_eV": 1.31, "hole_barrier_eV": 2.9, "work_of_separation_J_per_m2": 3.3, "shortest_distance_across_A": 2.21, "interface_dipole_eV": 0.39}, "standard_errors": {}, "definitions": {"electron_barrier_eV": "The substrate's conduction edge less the Fermi level.", "hole_barrier_eV": "The Fermi level less the substrate's valence edge.", "work_of_separation_J_per_m2": "The energy to part the interface into two relaxed slabs, with the film still strained.", "shortest_distance_across_A": "The shortest distance between an atom of the substrate and one of the film.", "interface_dipole_eV": "How far joining raises the film's levels against the substrate's, from where a common vacuum level puts them."}, "search": ["the learned potential PET-MAD, with D3's dispersion, relaxed 32 placings of 2 pairs of endings, and has a work of separation of 3.33 J/m² for this one", "ScAlN₂ ends, before relaxing and in one cell of its face, in Al₂N₂, Sc₂N₂ at 1.7 Å", "Ti₃Al ends, before relaxing and in one cell of its face, in Ti₃Al, Ti₃Al at 2.3 Å", "ScAlN₂'s indices are on its ordered cell's axes, and its (100) is the (11-20) face of its parent wurtzite"], "other_endings": ["in the same DFT with ScAlN₂ ending in Sc₂N₂, Al₂N₂ at 1.7 Å, which ranks 1.05 J/m² behind: electron barrier 1.88 eV, hole barrier 2.33 eV, dipole +2.73 eV and work of separation 2.24 J/m², with a bare ionisation energy of 3.92 eV for ScAlN₂ and Ti–N nearest across (its joined cell's furthest atom, of Ti, moved 0.77 Å; less sure, for states deep in a bare slab's gap)"], "bonding": "shortest distance across 2.21 Å (Ti–N, the film's atom first); contacts within 1.17 times their covalent radii and 0.7 Å of both atoms' shortest: Ti–N 15.4 per nm² at 2.21–2.34 Å, Al–Al 3.4 per nm² at 2.58–2.65 Å, Ti–Al 15.4 per nm² at 2.58–2.84 Å", "structure": {"cell_A": [[0.0, 5.916, 0.0], [-9.868, 0.0, 0.0], [0.0, 0.0, 43.2]], "symbols": "Sc Sc N N Al Al N N Sc Sc N N Al Al N N Sc Sc N N Al Al N N Sc Sc N N Al Al N N Sc Sc N N Al Al N N Sc Sc N N Al Al N N Sc Sc N N Al Al N N Sc Sc N N Al Al N N Sc Sc N N Al Al N N Sc Sc N N Al Al N N Sc Sc N N Al Al N N Sc Sc N N Al Al N N Ti Ti Ti Al Ti Ti Ti Al Ti Ti Ti Al Ti Ti Ti Al Ti Ti Ti Al Ti Ti Ti Al Ti Ti Ti Al Ti Ti Ti Al Ti Ti Ti Al Ti Ti Ti Al", "substrate_atoms": 96, "positions_from_the_learned_potential_A": [[-0.03, 4.91, 6.96], [-2.5, 1.01, 6.96], [-2.86, 4.94, 7.1], [-0.39, 0.98, 7.1], [-2.41, 3.93, 8.64], [-4.88, 1.99, 8.64], [-0.51, 3.79, 8.6], [-2.98, 2.12, 8.6], [-0.01, 4.88, 10.3], [-2.48, 1.04, 10.3], [-2.78, 4.83, 10.33], [-0.31, 1.09, 10.33], [-2.38, 3.9, 11.97], [-4.84, 2.01, 11.97], [-0.5, 3.78, 11.97], [-2.96, 2.13, 11.97], [-0.0, 4.88, 13.63], [-2.47, 1.04, 13.63], [-2.77, 4.83, 13.63], [-0.31, 1.09, 13.63], [-2.38, 3.9, 15.29], [-4.84, 2.01, 15.29], [-0.5, 3.78, 15.29], [-2.96, 2.13, 15.29], [-0.0, 4.88, 16.95], [-2.47, 1.04, 16.95], [-2.77, 4.83, 16.95], [-0.31, 1.09, 16.95], [-2.38, 3.9, 18.61], [-4.84, 2.01, 18.61], [-0.5, 3.78, 18.61], [-2.96, 2.13, 18.61], [-0.0, 4.88, 20.27], [-2.47, 1.04, 20.27], [-2.77, 4.83, 20.27], [-0.31, 1.09, 20.27], [-2.38, 3.88, 21.88], [-4.85, 2.03, 21.86], [-0.5, 3.81, 22.01], [-2.96, 2.1, 21.99], [-0.06, 4.86, 23.72], [-2.52, 0.99, 23.68], [-2.86, 4.81, 23.49], [-0.37, 1.05, 23.47], [-2.53, 3.9, 25.05], [-4.96, 1.94, 25.01], [-0.73, 3.66, 25.53], [-3.14, 2.11, 25.46], [-4.97, 4.91, 6.96], [-7.43, 1.01, 6.96], [-7.79, 4.94, 7.1], [-5.33, 0.98, 7.1], [-7.35, 3.93, 8.64], [-9.82, 1.99, 8.64], [-5.45, 3.79, 8.6], [-7.92, 2.12, 8.6], [-4.94, 4.88, 10.3], [-7.41, 1.04, 10.3], [-7.71, 4.83, 10.33], [-5.25, 1.09, 10.33], [-7.31, 3.9, 11.97], [-9.78, 2.01, 11.97], [-5.43, 3.78, 11.97], [-7.9, 2.13, 11.97], [-4.94, 4.88, 13.63], [-7.4, 1.04, 13.63], [-7.71, 4.83, 13.63], [-5.24, 1.09, 13.63], [-7.31, 3.9, 15.29], [-9.78, 2.01, 15.29], [-5.43, 3.78, 15.29], [-7.9, 2.13, 15.29], [-4.94, 4.88, 16.95], [-7.4, 1.04, 16.95], [-7.71, 4.83, 16.95], [-5.24, 1.09, 16.95], [-7.31, 3.9, 18.61], [-9.78, 2.01, 18.61], [-5.43, 3.78, 18.61], [-7.9, 2.13, 18.61], [-4.94, 4.88, 20.27], [-7.4, 1.04, 20.27], [-7.71, 4.83, 20.27], [-5.24, 1.09, 20.27], [-7.32, 3.89, 21.86], [-9.79, 2.02, 21.88], [-5.44, 3.8, 21.99], [-7.91, 2.12, 21.99], [-5.01, 4.88, 23.67], [-7.46, 1.06, 23.69], [-7.78, 4.89, 23.43], [-5.3, 1.06, 23.44], [-7.42, 3.99, 24.99], [-0.02, 1.93, 25.04], [-5.61, 3.69, 25.45], [-8.09, 2.28, 25.42], [-1.56, 5.24, 36.13], [-3.9, 0.7, 36.13], [-1.56, 2.07, 36.13], [-3.96, 3.65, 36.24], [-4.73, 5.09, 33.92], [-2.27, 3.66, 33.93], [-4.74, 2.22, 33.92], [-2.31, 0.7, 33.87], [-1.54, 5.19, 31.6], [-3.97, 0.7, 31.6], [-1.52, 2.14, 31.6], [-3.95, 3.65, 31.6], [-4.72, 5.1, 29.32], [-2.27, 3.65, 29.32], [-4.74, 2.21, 29.26], [-2.3, 0.7, 29.32], [-1.41, 5.19, 27.1], [-3.83, 0.7, 27.04], [-1.63, 2.17, 27.05], [-4.02, 3.72, 27.12], [-6.49, 2.28, 36.13], [-8.83, 3.65, 36.13], [-6.5, 5.03, 36.13], [-8.89, 0.7, 36.24], [-9.67, 2.13, 33.92], [-7.2, 0.7, 33.93], [-9.67, 5.18, 33.92], [-7.25, 3.66, 33.87], [-6.47, 2.23, 31.6], [-8.91, 3.65, 31.6], [-6.46, 5.09, 31.6], [-8.89, 0.7, 31.6], [-9.67, 2.1, 29.28], [-7.23, 0.72, 29.29], [-9.67, 5.16, 29.32], [-7.24, 3.67, 29.28], [-6.57, 2.26, 27.0], [-8.98, 3.63, 27.03], [-6.32, 5.14, 27.07], [-8.83, 0.6, 27.06]], "relaxed_positions_A": [[-0.03, 4.91, 6.96], [-2.5, 1.01, 6.96], [-2.86, 4.94, 7.1], [-0.39, 0.98, 7.1], [-2.41, 3.93, 8.64], [-4.88, 1.99, 8.64], [-0.51, 3.79, 8.6], [-2.98, 2.12, 8.6], [-0.01, 4.88, 10.3], [-2.48, 1.04, 10.3], [-2.78, 4.83, 10.33], [-0.31, 1.09, 10.33], [-2.38, 3.9, 11.97], [-4.84, 2.01, 11.97], [-0.5, 3.78, 11.97], [-2.96, 2.13, 11.97], [-0.0, 4.88, 13.63], [-2.47, 1.04, 13.63], [-2.77, 4.83, 13.63], [-0.31, 1.09, 13.63], [-2.38, 3.9, 15.29], [-4.84, 2.01, 15.29], [-0.5, 3.78, 15.29], [-2.96, 2.13, 15.29], [-0.0, 4.88, 16.95], [-2.47, 1.04, 16.95], [-2.77, 4.83, 16.95], [-0.31, 1.09, 16.95], [-2.38, 3.9, 18.61], [-4.84, 2.01, 18.61], [-0.5, 3.78, 18.61], [-2.96, 2.13, 18.61], [-0.0, 4.88, 20.27], [-2.47, 1.04, 20.27], [-2.77, 4.83, 20.27], [-0.31, 1.09, 20.27], [-2.37, 3.87, 21.89], [-4.82, 2.03, 21.87], [-0.48, 3.82, 22.0], [-2.94, 2.09, 21.99], [-0.07, 4.88, 23.75], [-2.53, 0.98, 23.73], [-2.87, 4.81, 23.45], [-0.34, 1.05, 23.45], [-2.55, 3.95, 25.05], [-4.99, 1.95, 25.01], [-0.74, 3.65, 25.52], [-3.17, 2.16, 25.43], [-4.97, 4.91, 6.96], [-7.43, 1.01, 6.96], [-7.79, 4.94, 7.1], [-5.33, 0.98, 7.1], [-7.35, 3.93, 8.64], [-9.82, 1.99, 8.64], [-5.45, 3.79, 8.6], [-7.92, 2.12, 8.6], [-4.94, 4.88, 10.3], [-7.41, 1.04, 10.3], [-7.71, 4.83, 10.33], [-5.25, 1.09, 10.33], [-7.31, 3.9, 11.97], [-9.78, 2.01, 11.97], [-5.43, 3.78, 11.97], [-7.9, 2.13, 11.97], [-4.94, 4.88, 13.63], [-7.4, 1.04, 13.63], [-7.71, 4.83, 13.63], [-5.24, 1.09, 13.63], [-7.31, 3.9, 15.29], [-9.78, 2.01, 15.29], [-5.43, 3.78, 15.29], [-7.9, 2.13, 15.29], [-4.94, 4.88, 16.95], [-7.4, 1.04, 16.95], [-7.71, 4.83, 16.95], [-5.24, 1.09, 16.95], [-7.31, 3.9, 18.61], [-9.78, 2.01, 18.61], [-5.43, 3.78, 18.61], [-7.9, 2.13, 18.61], [-4.94, 4.88, 20.27], [-7.4, 1.04, 20.27], [-7.71, 4.83, 20.27], [-5.24, 1.09, 20.27], [-7.31, 3.89, 21.87], [-9.78, 2.03, 21.89], [-5.42, 3.81, 21.98], [-7.89, 2.11, 21.98], [-5.04, 4.9, 23.69], [-7.47, 1.05, 23.71], [-7.75, 4.87, 23.43], [-5.29, 1.08, 23.42], [-7.44, 4.0, 25.01], [-0.05, 1.91, 25.05], [-5.63, 3.7, 25.47], [-8.11, 2.28, 25.41], [-1.6, 5.23, 36.14], [-3.94, 0.69, 36.14], [-1.6, 2.06, 36.14], [-4.0, 3.65, 36.25], [-4.77, 5.09, 33.93], [-2.31, 3.65, 33.94], [-4.78, 2.22, 33.93], [-2.35, 0.7, 33.88], [-1.57, 5.18, 31.61], [-4.01, 0.69, 31.61], [-1.56, 2.13, 31.61], [-3.99, 3.65, 31.61], [-4.77, 5.11, 29.31], [-2.32, 3.67, 29.29], [-4.78, 2.21, 29.25], [-2.34, 0.7, 29.33], [-1.47, 5.22, 27.09], [-3.88, 0.67, 27.04], [-1.66, 2.14, 27.06], [-4.08, 3.7, 27.1], [-6.53, 2.28, 36.14], [-8.87, 3.65, 36.14], [-6.54, 5.02, 36.14], [-8.93, 0.69, 36.25], [-9.71, 2.13, 33.93], [-7.24, 0.69, 33.94], [-9.71, 5.17, 33.93], [-7.28, 3.65, 33.88], [-6.51, 2.22, 31.61], [-8.95, 3.65, 31.61], [-6.5, 5.09, 31.61], [-8.93, 0.69, 31.61], [-9.71, 2.12, 29.28], [-7.26, 0.72, 29.29], [-9.71, 5.16, 29.33], [-7.28, 3.67, 29.29], [-6.59, 2.24, 27.02], [-9.0, 3.64, 27.04], [-6.39, 5.16, 27.08], [-8.88, 0.6, 27.11]], "largest_force_eV_per_A": 0.048}, "notes_on_the_results": {"warnings": ["The slab of ScAlN₂ carries a field, by which its levels are put 0.33 eV lower at the interface than in its middle. The values are less sure for that."]}, "run_times": ["structure search with the learned potential PET-MAD and D3 (136 atoms): 266 s on 16 vCPUs (AMD EPYC).", "r²SCAN+rVV10 potentials and edges of a bulk crystal in our DFT code (8 atoms): 4 s on 16 vCPUs (AMD EPYC).", "HSE06 band edges of a bulk crystal in our DFT code (8 atoms): 5 s on 16 vCPUs (AMD EPYC).", "r²SCAN+rVV10 relaxation of a slab in our DFT code, 5 runs (40 to 136 atoms): 52 to 307 s each on 16 vCPUs (AMD EPYC).", "r²SCAN+rVV10 single point of a slab in our DFT code, 5 runs (40 to 136 atoms): 34 to 269 s each on 16 vCPUs (AMD EPYC)."]}